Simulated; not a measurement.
{"material": "Pnma Sr₂Si(100) on 4H SiC(10-10)", "family": "junctions of semiconductors and insulators", "design": {"substrate": "SiC 4H", "film": "Sr2Si", "fit": 1}, "method": "One abrupt interface between two stoichiometric slabs in vacuum, at 0 K, with the film strained to the substrate. Each crystal was relaxed beforehand in r²SCAN+rVV10 in VASP. The learned potential PET-MAD ranked its faces and endings, and with D3 chose the arrangement, and but for a ferromagnet set the film's thinning and inner displacements and each slab's far face, which DFT holds as they are. r²SCAN+rVV10 in our DFT code (PAW, 480 eV, dipole correction) relaxed up to 6 Å on each side of the interface, and the same atoms of each slab alone, for up to three pairs of endings. The values are those of the pair with the highest work of separation less what its two cuts cost in the potential. Band edges are those of the unstrained bulk crystals in HSE06, plus any spin–orbit shift from r²SCAN in VASP, lined up by the atoms' potentials in each slab's middle, and followed to the interface along any field there.", "check_against_measurements": {"summary": "The valence offsets were compared with published measurements on 103 pairs, whatever face was measured, and the conduction offsets on 40, many of them derived from measured gaps. They were 0.91 and 0.93 eV off (root mean square). Half of the valence offsets were within 0.38 eV, but 19 missed by over 1 eV, and the worst by 3.9 eV. Sorted afterwards, those with a face that is said to be made neutral by a partly filled plane, or with a warning of a field, did no better than predicting no change, and those with a gap of over 6 eV were about 1.2 eV off. The work and the dipole are unchecked. About a fifth of the library was added after this comparison: most of its magnets, ordered alloys and semimetals, every crystal of over 24 atoms, and those with Pr, Nd or a noble gas.", "properties": {"valence offset": {"bar": "missed, with a mean error in a change of 0.92 eV, against a bar of 0.35 and 1.76 for predicting no change", "least_change_taken_as_resolved": "0.95 eV"}, "conduction offset": {"bar": "missed, with a mean error in a change of 0.70 eV, against a bar of 0.35 and 1.42 for predicting no change", "least_change_taken_as_resolved": "0.95 eV"}}}, "warnings": ["Nothing tests whether the two crystals would react, or whether this interface could be grown. Other faces, endings or oxygen contents can give very different values."], "caution": "Some of these results are doubtful; see the notes after them.", "substrate": {"formula": "SiC", "space_group": "P6_3mc (4H)", "lattice_lengths_A": [3.074, 3.074, 10.063], "face": "(10-10)", "cells_in_the_ending": 1, "outer_planes_before_relaxing": "SiC, Si₂C₂ at 0.9 Å, SiC at 1.8 Å, SiC at 2.7 Å", "hse06_gap_eV": 3.14, "spin_orbit_coupling_included": false, "bare_ionisation_energy_eV": 6.4, "bare_electron_affinity_eV": 3.26}, "film": {"formula": "Sr2Si", "space_group": "Pnma", "lattice_lengths_A": [8.091, 5.12, 9.56], "face": "(100)", "cells_in_the_ending": 1, "outer_planes_before_relaxing": "Sr, Sr at 1.1 Å, Si₂ at 1.9 Å, Sr at 2.7 Å", "hse06_gap_eV": 0.79, "spin_orbit_coupling_included": true, "bare_ionisation_energy_eV": 2.19, "bare_electron_affinity_eV": 1.4}, "fit": "2 cells of Sr₂Si(100) on 3 of SiC(10-10), with [001] along [1-210], in 92.8 Å² and 240 atoms; the film is strained by −1.7% and −3.5% in the plane and +2.2% along its normal", "values": {"valence_offset_eV": 1.24, "conduction_offset_eV": -1.11, "work_of_separation_J_per_m2": 1.74, "shortest_distance_across_A": 2.52, "interface_dipole_eV": -2.97, "alignment": "straddling (type I), with the lower conduction edge in Sr₂Si and the higher valence edge in Sr₂Si"}, "standard_errors": {}, "definitions": {"valence_offset_eV": "The film's valence edge less the substrate's.", "conduction_offset_eV": "The film's conduction edge less the substrate's.", "work_of_separation_J_per_m2": "The energy to part the interface into two relaxed slabs, with the film still strained.", "shortest_distance_across_A": "The shortest distance between an atom of the substrate and one of the film.", "interface_dipole_eV": "How far joining raises the film's levels against the substrate's, from where a common vacuum level puts them."}, "search": ["the learned potential PET-MAD, with D3's dispersion, relaxed 32 placings, and has a work of separation of 1.87 J/m² for this one", "SiC ends, before relaxing and in one cell of its face, in SiC, Si₂C₂ at 0.9 Å, SiC at 1.8 Å, SiC at 2.7 Å", "Sr₂Si ends, before relaxing and in one cell of its face, in Sr, Sr at 1.1 Å, Si₂ at 1.9 Å, Sr at 2.7 Å"], "other_endings": [], "bonding": "shortest distance across 2.52 Å (Sr–C, the film's atom first); contacts within 1.17 times their covalent radii and 0.7 Å of both atoms' shortest: Sr–C 8.6 per nm² at 2.52–2.98 Å, Si–Si 2.2 per nm² at 2.55–2.59 Å, Sr–Si 9.7 per nm² at 2.98–3.55 Å", "structure": {"cell_A": [[9.222, 0.0, 0.0], [0.0, 10.063, 0.0], [0.0, 0.0, 57.6]], "symbols": "Si C Si Si C C Si C Si C Si Si C C Si C Si C Si Si C C Si C Si C Si Si C C Si C Si C Si Si C C Si C Si C Si Si C C Si C Si C Si Si C C Si C Si C Si Si C C Si C Si C Si Si C C Si C Si C Si Si C C Si C Si C Si Si C C Si C Si C Si Si C C Si C Si C Si Si C C Si C Si C Si Si C C Si C Si C Si Si C C Si C Si C Si Si C C Si C Si C Si Si C C Si C Si C Si Si C C Si C Si C Si Si C C Si C Si C Si Si C C Si C Si C Si Si C C Si C Sr Sr Si Si Sr Sr Sr Sr Si Si Sr Sr Sr Sr Si Si Sr Sr Sr Sr Si Si Sr Sr Sr Sr Si Si Sr Sr Sr Sr Si Si Sr Sr Sr Sr Si Si Sr Sr Sr Sr Si Si Sr Sr Sr Sr Si Si Sr Sr Sr Sr Si Si Sr Sr Sr Sr Si Si Sr Sr Sr Sr Si Si Sr Sr", "substrate_atoms": 168, "positions_from_the_learned_potential_A": [[1.54, 2.4, 7.11], [1.54, 0.69, 7.05], [3.07, 9.98, 7.66], [3.07, 5.07, 7.97], [3.07, 8.19, 7.9], [3.07, 3.26, 7.67], [1.54, 7.62, 8.63], [1.54, 5.69, 8.7], [0.0, 2.47, 9.61], [9.22, 0.63, 9.58], [1.54, 0.0, 10.45], [1.54, 5.05, 10.51], [1.54, 8.18, 10.49], [1.54, 3.17, 10.44], [3.07, 7.58, 11.35], [3.07, 5.66, 11.35], [1.54, 2.52, 12.24], [1.54, 0.62, 12.24], [3.07, 0.0, 13.13], [3.07, 5.03, 13.13], [3.07, 8.18, 13.13], [3.07, 3.15, 13.13], [1.54, 7.55, 14.02], [1.54, 5.66, 14.02], [0.0, 2.52, 14.91], [0.0, 0.62, 14.91], [1.54, 0.0, 15.79], [1.54, 5.03, 15.79], [1.54, 8.18, 15.79], [1.54, 3.15, 15.79], [3.07, 7.55, 16.68], [3.07, 5.66, 16.68], [1.54, 2.52, 17.57], [1.54, 0.62, 17.57], [3.07, 0.0, 18.45], [3.07, 5.03, 18.45], [3.07, 8.18, 18.45], [3.07, 3.15, 18.45], [1.54, 7.55, 19.34], [1.54, 5.66, 19.34], [0.0, 2.52, 20.24], [0.0, 0.63, 20.24], [1.54, 0.03, 21.15], [1.53, 5.02, 21.12], [1.53, 8.2, 21.12], [1.53, 3.14, 21.13], [3.07, 7.55, 21.96], [3.08, 5.68, 21.96], [1.52, 2.57, 23.0], [1.53, 0.65, 22.97], [9.19, 0.0, 23.79], [9.18, 5.01, 23.8], [0.02, 8.2, 23.77], [9.19, 3.17, 23.8], [1.55, 7.43, 24.5], [1.53, 5.67, 24.53], [4.61, 2.4, 7.11], [4.61, 0.69, 7.05], [6.15, 9.98, 7.66], [6.15, 5.07, 7.97], [6.15, 8.19, 7.9], [6.15, 3.26, 7.67], [4.61, 7.62, 8.63], [4.61, 5.69, 8.7], [3.07, 2.47, 9.61], [3.07, 0.63, 9.58], [4.61, 0.0, 10.45], [4.61, 5.05, 10.51], [4.61, 8.18, 10.49], [4.61, 3.17, 10.44], [6.15, 7.58, 11.35], [6.15, 5.66, 11.35], [4.61, 2.52, 12.24], [4.61, 0.62, 12.24], [6.15, 0.0, 13.13], [6.15, 5.03, 13.13], [6.15, 8.18, 13.13], [6.15, 3.15, 13.13], [4.61, 7.55, 14.02], [4.61, 5.66, 14.02], [3.07, 2.52, 14.91], [3.07, 0.62, 14.91], [4.61, 0.0, 15.79], [4.61, 5.03, 15.79], [4.61, 8.18, 15.79], [4.61, 3.15, 15.79], [6.15, 7.55, 16.68], [6.15, 5.66, 16.68], [4.61, 2.52, 17.57], [4.61, 0.62, 17.57], [6.15, 0.0, 18.45], [6.15, 5.03, 18.45], [6.15, 8.18, 18.45], [6.15, 3.15, 18.45], [4.61, 7.55, 19.34], [4.61, 5.66, 19.34], [3.07, 2.53, 20.25], [3.08, 0.63, 20.26], [4.62, 0.01, 21.14], [4.62, 5.02, 21.12], [4.61, 8.19, 21.1], [4.62, 3.14, 21.11], [6.15, 7.5, 21.91], [6.16, 5.63, 21.99], [4.63, 2.55, 22.93], [4.64, 0.63, 22.95], [3.09, 0.07, 23.84], [3.06, 5.01, 23.75], [3.07, 8.22, 23.8], [3.08, 3.18, 23.69], [4.61, 7.43, 24.4], [4.61, 5.65, 24.62], [7.68, 2.4, 7.11], [7.68, 0.69, 7.05], [9.22, 9.98, 7.66], [9.22, 5.07, 7.97], [9.22, 8.19, 7.9], [9.22, 3.26, 7.67], [7.68, 7.62, 8.63], [7.68, 5.69, 8.7], [6.15, 2.47, 9.61], [6.15, 0.63, 9.58], [7.68, 0.0, 10.45], [7.68, 5.05, 10.51], [7.68, 8.18, 10.49], [7.68, 3.17, 10.44], [9.22, 7.58, 11.35], [9.22, 5.66, 11.35], [7.68, 2.52, 12.24], [7.68, 0.62, 12.24], [9.22, 0.0, 13.13], [9.22, 5.03, 13.13], [9.22, 8.18, 13.13], [9.22, 3.15, 13.13], [7.68, 7.55, 14.02], [7.68, 5.66, 14.02], [6.15, 2.52, 14.91], [6.15, 0.62, 14.91], [7.68, 0.0, 15.79], [7.68, 5.03, 15.79], [7.68, 8.18, 15.79], [7.68, 3.15, 15.79], [9.22, 7.55, 16.68], [9.22, 5.66, 16.68], [7.68, 2.52, 17.57], [7.68, 0.62, 17.57], [9.22, 0.0, 18.45], [9.22, 5.03, 18.45], [9.22, 8.18, 18.45], [9.22, 3.15, 18.45], [7.68, 7.55, 19.34], [7.68, 5.66, 19.34], [6.15, 2.52, 20.23], [6.15, 0.62, 20.23], [7.69, 0.01, 21.11], [7.68, 5.02, 21.11], [7.69, 8.19, 21.1], [7.68, 3.14, 21.11], [0.0, 7.53, 21.97], [9.21, 5.66, 21.98], [7.67, 2.56, 22.93], [7.68, 0.63, 22.9], [6.19, 10.0, 23.79], [6.18, 4.99, 23.84], [6.14, 8.14, 23.65], [6.15, 3.13, 23.84], [7.67, 7.55, 24.56], [7.7, 5.72, 24.72], [1.31, 4.1, 50.55], [6.69, 4.1, 50.14], [8.7, 6.62, 49.33], [4.02, 4.1, 48.76], [2.46, 6.62, 48.14], [6.08, 6.61, 47.21], [0.07, 4.1, 46.78], [3.79, 4.1, 45.62], [2.12, 6.62, 44.92], [6.74, 4.09, 44.79], [8.38, 6.62, 44.03], [4.68, 6.62, 42.96], [1.42, 4.11, 42.61], [6.94, 4.11, 41.54], [8.6, 6.64, 40.79], [3.99, 4.12, 40.65], [2.33, 6.63, 39.89], [6.03, 6.63, 38.82], [0.08, 4.1, 38.48], [3.77, 4.11, 37.41], [2.12, 6.62, 36.65], [6.74, 4.09, 36.52], [8.38, 6.62, 35.76], [4.68, 6.62, 34.69], [1.42, 4.11, 34.34], [6.94, 4.11, 33.27], [8.6, 6.64, 32.52], [3.99, 4.12, 32.39], [2.17, 6.96, 31.33], [5.93, 6.63, 30.73], [9.17, 3.9, 30.3], [3.68, 4.26, 29.3], [2.56, 7.11, 28.23], [6.67, 4.02, 28.58], [0.59, 5.14, 26.86], [5.99, 6.36, 26.86], [1.31, 9.13, 50.55], [6.69, 9.13, 50.14], [8.7, 1.58, 49.33], [4.02, 9.13, 48.76], [2.46, 1.59, 48.14], [6.08, 1.58, 47.21], [0.07, 9.13, 46.78], [3.79, 9.13, 45.62], [2.12, 1.58, 44.92], [6.74, 9.13, 44.79], [8.38, 1.59, 44.03], [4.68, 1.59, 42.96], [1.42, 9.15, 42.61], [6.94, 9.14, 41.54], [8.6, 1.6, 40.79], [3.99, 9.15, 40.65], [2.33, 1.6, 39.89], [6.03, 1.6, 38.82], [0.08, 9.14, 38.48], [3.77, 9.14, 37.41], [2.12, 1.58, 36.65], [6.74, 9.13, 36.52], [8.38, 1.59, 35.76], [4.68, 1.59, 34.69], [1.42, 9.15, 34.34], [6.94, 9.14, 33.27], [8.6, 1.6, 32.52], [3.99, 9.15, 32.39], [2.24, 1.35, 31.35], [5.97, 1.57, 30.55], [0.22, 9.38, 28.4], [3.74, 9.67, 27.11], [1.86, 2.04, 28.21], [7.12, 9.45, 26.1], [7.84, 2.41, 26.01], [4.13, 3.2, 25.97]], "relaxed_positions_A": [[1.54, 2.4, 7.11], [1.54, 0.69, 7.05], [3.07, 9.98, 7.66], [3.07, 5.07, 7.97], [3.07, 8.19, 7.9], [3.07, 3.26, 7.67], [1.54, 7.62, 8.63], [1.54, 5.69, 8.7], [0.0, 2.47, 9.61], [9.22, 0.63, 9.58], [1.54, 0.0, 10.45], [1.54, 5.05, 10.51], [1.54, 8.18, 10.49], [1.54, 3.17, 10.44], [3.07, 7.58, 11.35], [3.07, 5.66, 11.35], [1.54, 2.52, 12.24], [1.54, 0.62, 12.24], [3.07, 0.0, 13.13], [3.07, 5.03, 13.13], [3.07, 8.18, 13.13], [3.07, 3.15, 13.13], [1.54, 7.55, 14.02], [1.54, 5.66, 14.02], [0.0, 2.52, 14.91], [0.0, 0.62, 14.91], [1.54, 0.0, 15.79], [1.54, 5.03, 15.79], [1.54, 8.18, 15.79], [1.54, 3.15, 15.79], [3.07, 7.55, 16.68], [3.07, 5.66, 16.68], [1.54, 2.52, 17.57], [1.54, 0.62, 17.57], [3.07, 0.0, 18.45], [3.07, 5.03, 18.45], [3.07, 8.18, 18.45], [3.07, 3.15, 18.45], [1.54, 7.55, 19.34], [1.54, 5.66, 19.34], [0.0, 2.54, 20.25], [0.0, 0.63, 20.25], [1.55, 0.02, 21.12], [1.54, 5.03, 21.13], [1.54, 8.19, 21.15], [1.53, 3.15, 21.13], [3.09, 7.54, 22.01], [3.08, 5.67, 22.0], [1.51, 2.59, 22.98], [1.56, 0.67, 22.93], [9.25, -0.05, 23.51], [9.16, 5.02, 23.79], [-0.01, 8.23, 23.88], [9.19, 3.17, 23.83], [1.55, 7.42, 24.49], [1.52, 5.68, 24.51], [4.61, 2.4, 7.11], [4.61, 0.69, 7.05], [6.15, 9.98, 7.66], [6.15, 5.07, 7.97], [6.15, 8.19, 7.9], [6.15, 3.26, 7.67], [4.61, 7.62, 8.63], [4.61, 5.69, 8.7], [3.07, 2.47, 9.61], [3.07, 0.63, 9.58], [4.61, 0.0, 10.45], [4.61, 5.05, 10.51], [4.61, 8.18, 10.49], [4.61, 3.17, 10.44], [6.15, 7.58, 11.35], [6.15, 5.66, 11.35], [4.61, 2.52, 12.24], [4.61, 0.62, 12.24], [6.15, 0.0, 13.13], [6.15, 5.03, 13.13], [6.15, 8.18, 13.13], [6.15, 3.15, 13.13], [4.61, 7.55, 14.02], [4.61, 5.66, 14.02], [3.07, 2.52, 14.91], [3.07, 0.62, 14.91], [4.61, 0.0, 15.79], [4.61, 5.03, 15.79], [4.61, 8.18, 15.79], [4.61, 3.15, 15.79], [6.15, 7.55, 16.68], [6.15, 5.66, 16.68], [4.61, 2.52, 17.57], [4.61, 0.62, 17.57], [6.15, 0.0, 18.45], [6.15, 5.03, 18.45], [6.15, 8.18, 18.45], [6.15, 3.15, 18.45], [4.61, 7.55, 19.34], [4.61, 5.66, 19.34], [3.07, 2.53, 20.25], [3.08, 0.63, 20.24], [4.62, 0.01, 21.14], [4.61, 5.02, 21.13], [4.6, 8.18, 21.11], [4.62, 3.14, 21.1], [6.15, 7.48, 21.9], [6.15, 5.62, 22.01], [4.63, 2.54, 22.9], [4.64, 0.63, 22.92], [3.11, 0.12, 23.92], [3.1, 5.01, 23.82], [3.09, 8.25, 23.89], [3.09, 3.18, 23.7], [4.69, 7.5, 24.55], [4.61, 5.67, 24.69], [7.68, 2.4, 7.11], [7.68, 0.69, 7.05], [9.22, 9.98, 7.66], [9.22, 5.07, 7.97], [9.22, 8.19, 7.9], [9.22, 3.26, 7.67], [7.68, 7.62, 8.63], [7.68, 5.69, 8.7], [6.15, 2.47, 9.61], [6.15, 0.63, 9.58], [7.68, 0.0, 10.45], [7.68, 5.05, 10.51], [7.68, 8.18, 10.49], [7.68, 3.17, 10.44], [9.22, 7.58, 11.35], [9.22, 5.66, 11.35], [7.68, 2.52, 12.24], [7.68, 0.62, 12.24], [9.22, 0.0, 13.13], [9.22, 5.03, 13.13], [9.22, 8.18, 13.13], [9.22, 3.15, 13.13], [7.68, 7.55, 14.02], [7.68, 5.66, 14.02], [6.15, 2.52, 14.91], [6.15, 0.62, 14.91], [7.68, 0.0, 15.79], [7.68, 5.03, 15.79], [7.68, 8.18, 15.79], [7.68, 3.15, 15.79], [9.22, 7.55, 16.68], [9.22, 5.66, 16.68], [7.68, 2.52, 17.57], [7.68, 0.62, 17.57], [9.22, 0.0, 18.45], [9.22, 5.03, 18.45], [9.22, 8.18, 18.45], [9.22, 3.15, 18.45], [7.68, 7.55, 19.34], [7.68, 5.66, 19.34], [6.15, 2.52, 20.23], [6.15, 0.63, 20.24], [7.68, 0.01, 21.11], [7.67, 5.01, 21.11], [7.7, 8.19, 21.1], [7.68, 3.13, 21.12], [-0.01, 7.52, 21.98], [9.2, 5.66, 21.99], [7.67, 2.59, 22.95], [7.68, 0.65, 22.96], [6.14, 9.97, 23.77], [6.16, 4.99, 23.88], [6.15, 8.13, 23.59], [6.14, 3.11, 23.85], [7.6, 7.54, 24.61], [7.69, 5.71, 24.75], [0.76, 3.68, 50.48], [6.14, 3.68, 50.07], [8.14, 6.19, 49.25], [3.47, 3.68, 48.69], [1.91, 6.2, 48.07], [5.53, 6.19, 47.14], [-0.49, 3.68, 46.71], [3.23, 3.68, 45.54], [1.57, 6.19, 44.85], [6.18, 3.67, 44.72], [7.83, 6.2, 43.96], [4.13, 6.2, 42.89], [0.87, 3.69, 42.54], [6.39, 3.69, 41.47], [8.05, 6.21, 40.71], [3.43, 3.7, 40.58], [1.78, 6.2, 39.82], [5.48, 6.21, 38.75], [-0.48, 3.68, 38.41], [3.22, 3.69, 37.34], [1.57, 6.19, 36.58], [6.18, 3.67, 36.45], [7.83, 6.2, 35.69], [4.13, 6.2, 34.62], [0.87, 3.69, 34.27], [6.39, 3.69, 33.2], [8.05, 6.21, 32.45], [3.43, 3.7, 32.32], [1.66, 6.36, 31.5], [5.29, 6.27, 30.67], [8.62, 3.6, 30.2], [3.21, 3.81, 29.22], [2.19, 6.79, 28.52], [6.16, 3.47, 28.46], [0.53, 4.86, 26.71], [5.98, 6.02, 26.9], [0.76, 8.71, 50.48], [6.14, 8.71, 50.07], [8.14, 1.16, 49.25], [3.47, 8.71, 48.69], [1.91, 1.16, 48.07], [5.53, 1.16, 47.14], [-0.49, 8.71, 46.71], [3.23, 8.71, 45.54], [1.57, 1.16, 44.85], [6.18, 8.7, 44.72], [7.83, 1.17, 43.96], [4.13, 1.16, 42.89], [0.87, 8.72, 42.54], [6.39, 8.72, 41.47], [8.05, 1.18, 40.71], [3.43, 8.73, 40.58], [1.78, 1.17, 39.82], [5.48, 1.17, 38.75], [-0.48, 8.71, 38.41], [3.22, 8.72, 37.34], [1.57, 1.16, 36.58], [6.18, 8.7, 36.45], [7.83, 1.17, 35.69], [4.13, 1.16, 34.62], [0.87, 8.72, 34.27], [6.39, 8.72, 33.2], [8.05, 1.18, 32.45], [3.43, 8.73, 32.32], [1.75, 1.06, 31.36], [5.49, 1.1, 30.45], [-0.31, 8.96, 28.92], [3.11, 9.33, 27.04], [1.26, 1.66, 28.11], [6.24, 9.03, 26.18], [7.82, 1.98, 26.03], [4.21, 2.74, 25.91]], "largest_force_eV_per_A": 0.129}, "notes_on_the_results": {"warnings": ["Alone, the slab of SiC has states deep in its gap, as a face that isn't fully reconstructed does. Its bare levels, the dipole and the work may therefore be far from a real surface's.", "The joined cell has next to no gap in r²SCAN, so the offsets depend on how the states there are filled.", "The interface has rearranged, moving an atom of Sr in Sr₂Si by 2.4 Å. The work includes that, and another search could end elsewhere."]}, "run_times": ["structure search with the learned potential PET-MAD and D3 (240 atoms): 735 s on 16 vCPUs (AMD EPYC).", "r²SCAN+rVV10 potentials and edges of a bulk crystal in our DFT code, 2 runs (8 to 12 atoms): 6 to 9 s each on 16 vCPUs (AMD EPYC).", "HSE06 band edges of a bulk crystal in our DFT code, 2 runs (8 to 12 atoms): 6 to 10 s each on 16 vCPUs (AMD EPYC).", "r²SCAN+rVV10 relaxation of a slab in our DFT code, 4 runs (72 to 240 atoms): 56 to 2,197 s each on 16 vCPUs (AMD EPYC).", "r²SCAN+rVV10 single point of a slab in our DFT code, 3 runs (72 to 240 atoms): 50 to 188 s each on 16 vCPUs (AMD EPYC)."]}